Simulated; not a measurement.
{"formula": "FrKPo2", "space_group": "P-6m2", "property": "band gap", "method": {"name": "HSE06, without phonons or spin–orbit coupling, but for the values that name the coupling", "program": "dft", "known_error": "We have no test against measurement on compounds of Po or At, and in our tests on 56 of Tl, Pb or Bi, HSE06 without spin–orbit coupling missed the measured gap by 0.5 eV on average, and was usually too wide."}, "notes": ["The change that spin–orbit coupling makes to the gap is from HSE06 made self-consistent with it.", "The gap with the coupling is the one to compare with measurement.", "In our tests on 16 gaps under 4 eV, HSE06 with the coupling was 0.2 eV narrower than measured on average, and it can be 1 eV narrower in an ionic crystal.", "The remaining notes are on the crystal's structure and ground state.", "Nearly all the compounds of Fr and Po from which the hull is built are copies of like elements' compounds, so a missing competing phase is likelier than usual."], "caution": "Some of these results are doubtful; see the notes after them.", "structure": {"cell": {"a": 5.881, "c": 7.031}, "sites": [["Fr", "1a", 0, 0, 0], ["K", "1d", "1/3", "2/3", 0.5], ["Po", "2i", "2/3", "1/3", 0.2885]], "relaxed_in": "r²SCAN+rVV10", "starting_structure": "a guess, made by putting other elements into another crystal's structure, with its cell estimated from like compounds, by learned potentials and a fit to DFT's volumes"}, "values": {"band_gap_eV": 0.63, "gap_type": "indirect", "valence_top_at": "Γ", "conduction_bottom_at": "A", "least_direct_gap_eV": 0.99, "least_direct_gap_at": "A", "band_gap_with_spin_orbit_eV": 0.1, "least_direct_gap_with_spin_orbit_eV": 0.53}, "ground_state": {"method": "r²SCAN+rVV10", "program": "dft", "energy_above_hull_meV_per_atom": 67, "band_gap_eV": 0.22, "band_gap_with_spin_orbit_eV": 0.0, "magnetic_order": "none"}, "notes_on_the_results": {"notes": ["In so narrow a gap the coupling may have inverted the bands, which this calculation doesn't check.", "The remaining notes are on the crystal's structure and ground state.", "Spin–orbit coupling takes the ground state's density of states at the Fermi level from 0.00 to 0.26 per eV per atom."]}, "run_times": {"this_property": ["HSE06 single point with band energies, 2 runs (4 atoms, 100 k-points): 40 s (bands at 3 k-points) and 41 s (bands at 4 k-points) on 16 vCPUs (Intel Xeon).", "HSE06+SOC single point (4 atoms, 100 k-points): 73 min on 32 vCPUs (Intel Xeon).", "HSE06+SOC single point with band energies (4 atoms, 100 k-points, bands at 3 k-points): 70 min on 32 vCPUs (Intel Xeon).", "Together these used 76 vCPU-hours."]}}